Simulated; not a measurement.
{"series": "Thermal ALD from TiCl4 and SiH3Cl", "what_changes": "the film or its face", "about": "These values are gathered from the members' own records, and the series may have further members that aren't given here. A pair of members is compared in the methods that have both. The methods disagree on it if two put it in opposite orders, each by more than any stated margin, and it's otherwise too close to tell if one is within that margin. Signs are counted likewise. A percentage is null where the mean size is within the margin. Agreement between methods doesn't show that they're right.", "quantities": [{"quantity": "the lowest temperature at which the film grows, limited or not, in K", "methods_and_checks": ["Our own mean-field simulations of thermal ALD on one face of the film, every 25 °C from 50 to 650 °C, with rate constants from plane-wave DFT: rev-vdW-DF2's structures and vibrations, and each functional's single points. Doses are 10 Pa of the precursor for 2 s and 100 Pa of each co-reactant for 10 s. optB88-vdW is close kin to rev-vdW-DF2, and RPBE has no dispersion, which can give a molecule a false barrier to landing. The model has only the film's own surface and buries free carbon only where a quantity says so, so it can miss the decomposition that ends a real window. It assumes that by-products never return, so that an uphill cycle can run, that a dose of Si or B limits itself, and that just one layer of a compound film can react in a cycle, and mixes freely. It also assumes that H and a co-reactant's own species don't crowd the precursor's, though in DFT's layers they do. Many windows rest on that, so a note gives rev-vdW-DF2's value with shared crowding where it differs. Each cycle has its own list of steps, whose choice can change a carbon-bearing precursor's growth hundreds of times, and decide whether there is any. A full layer can jam, since a step's products need their whole size in it, which can give a false lack of growth. Growth can be very sensitive to those sizes: making one residue 7% smaller cut one cycle's a hundredfold, and giving fragments that differ only in H their own sizes, in place of one, moved some onsets by over 200 K, in several functionals alike. Growth counts as the film's where it's near its composition, the precursor doesn't go on depositing with its residues, and no one foreign solid stays favoured, with over one atom a nm² of its foreign elements on the face, through all the doses (in unlimited growth, the precursor's) of the last cycle, or of most of the last ones where they swing. One usually is after some dose, so a real film may be impure. Growth doesn't count as self-limited where a longer dose of the precursor, or of a co-reactant with Al or Zn, was found to raise the deposit steeply, to several layers. All four functionals put every checked deposition from a halide, a carbonyl or RuO4 too far uphill, by about half of its enthalpy's mean size, so a lack of growth, or etching, may be false even where they agree. This model missed our pass mark against published processes (70% of each outcome right, and temperatures within 50 K, better than guessing their median and 75% in order). So did an earlier version, whose cases guided its changes. It ran at its own doses, on flat faces, and is fitted to no case, but wasn't built blind to any. Growth counted, self-limited or not, at any temperature that the paper tried, unless one foreign solid stayed favoured. The figures are rev-vdW-DF2's. Its new cases are too few for a pass. Of 6 processes that grew the metal, it grew it in 3, but all of those are just old cases with one more dose. In 6 that grew an oxide or a nitride, it grew no metal, but nothing else either. For 7 precursors, its temperatures of decomposition were a mean 219 K from the published ones (42% of the absolute temperature; +162 K with its sign), or 120 K (23%; +40 K) if their carbon can become graphite, against 85 K for guessing their median. Many of the published ones are only upper bounds, and one is disputed. On the old cases, which are no test of the changes, it grew the metal in 19 of the 24 that did (RPBE in 4, and rev-vdW-DF2 in 2 if every adsorbate crowds every other), and wrongly in 3 of the 11 that didn't. It was off by 78 K (16%; +58 K) in 18 lowest reported temperatures of growth, against 47 K for guessing, and by 267 K (50%; +255 K) in 8 of decomposition, or 126 K (24%; +37 K) with graphite, against 86 K. Temperatures outside 50 to 650 °C count as those ends, and without graphite 9 of the 15 precursors didn't decompose below 650 °C. Most of the processes that grew the metal burn the ligands of Ru, Rh or Ir, and none confirms the model's growth from a chloride, or of a silicide or an aluminide. The model also missed our pass mark on published processes for Co, Cu, Ni, Pt, W and four nitrides, with no silicide or aluminide among them. They were listed beforehand, but the model was then changed after runs on closely related cycles, and a few weren't calculated. In rev-vdW-DF2 it grew the metal in 13 of 15 that did (7 if every adsorbate crowds every other, and 4 in RPBE), though two of those were only a Cu precursor's own decomposition. The count stayed at 13 until more of nitrogen's steps were added, which made it 14, but that came after these results had been seen, so the gain is no test. It grew the metal in just 2 of 12 more that had been set aside as poorer tests. It grew a conducting nitride in 2 of 10 that did, and only from 450 °C. Of 28 that gave an oxide, another nitride or nothing, it wrongly grew the conductor in 11 (4 with that crowding), and nothing in 14. With O₂ or O₃ as the only co-reactant, all 12 processes of Co, Cu, Ni and W really gave oxides, but it gave the metal in 7. It was off by a mean 122 K (23% of the absolute temperature; +89 K with its sign) in 11 lowest reported temperatures of growth, most of all on the nitrides, against 79 K for guessing their median. In 11 temperatures of decomposition, many only bounds and none on Cu or Ni, it was off by 264 K (51%; +264 K), or 135 K (26%; +84 K) with graphite, against 66 K. Those figures count as 650 °C the 2 that didn't grow below that, and the 7 that didn't decompose (1 with graphite)."], "members": [{"member": "C49-TiSi₂(021)", "note": "None up to 923 K in r²SCAN+rVV10 and RPBE. With shared crowding, 623 K. Near or below the simulated amounts of Cl*, DFT's layers rebuild the face or react, so their saturation is unsure, and a real face may go on reacting.", "rev-vdW-DF2": 548.0, "optB88-vdW": 523.0}, {"member": "C54-TiSi₂(111)", "note": "None up to 923 K in RPBE. With shared crowding, none. Near or below the simulated amounts of Si*, DFT's layers rebuild the face or react, so their saturation is unsure, and a real face may go on reacting.", "rev-vdW-DF2": 548.0, "r²SCAN+rVV10": 648.0, "optB88-vdW": 523.0}, {"member": "C54-TiSi₂(131)", "note": "None up to 923 K in r²SCAN+rVV10. With shared crowding, none. Whether the film grows up to 400 °C in rev-vdW-DF2 is reversed if a metal atom can join or leave the film with one halogen, as at a kink. Near or below the simulated amounts of Si*, DFT's layers rebuild the face or react, so their saturation is unsure, and a real face may go on reacting.", "rev-vdW-DF2": 698.0, "optB88-vdW": 698.0, "RPBE": 623.0}, {"member": "TiSi(210)", "note": "None up to 923 K in rev-vdW-DF2, r²SCAN+rVV10, optB88-vdW and RPBE. "}, {"member": "Ti₅Si₃(0001)", "note": "None up to 923 K in rev-vdW-DF2, r²SCAN+rVV10, optB88-vdW and RPBE. In r²SCAN+rVV10 and RPBE it may lie at a temperature above 673 K whose equations couldn't be integrated. TiCl3 leaves as fast as its vapour pressure in the model allows at 200 to 225 °C in r²SCAN+rVV10. That rate is an upper bound, and the pressure can be several powers of ten off, so any etching, onset or end of growth there is unsure. Up to 400 °C the film is etched as TiCl3 in only some functionals (325 to 400 °C in RPBE), so that may be their error."}], "agreement": {"margin": 25.0, "all methods but RPBE": {"on_each_member's_sign": {"agree": 3, "disagree": 0}, "on_each_pair's_order": {"agree": 2, "disagree": 0, "too_close_to_tell": 1}}, "all methods": {"on_each_member's_sign": {"agree": 3, "disagree": 0}, "on_each_pair's_order": {"agree": 2, "disagree": 0, "too_close_to_tell": 1}}, "optB88-vdW against rev-vdW-DF2": {"on_each_member's_sign": {"agree": 3, "disagree": 0}, "on_each_pair's_order": {"agree": 2, "disagree": 0, "too_close_to_tell": 1}, "mean_difference": -16.7, "mean_absolute_difference_as_percent_of_the_mean_size": 2.8, "mean_absolute_difference_in_changes_between_members_as_percent_of_their_mean_size": 16.7}}}, {"quantity": "the width of the film's window of self-limited growth up to 400 °C, in K (25 for each temperature in it)", "methods_and_checks": ["Our own mean-field simulations of thermal ALD on one face of the film, every 25 °C from 50 to 650 °C, with rate constants from plane-wave DFT: rev-vdW-DF2's structures and vibrations, and each functional's single points. Doses are 10 Pa of the precursor for 2 s and 100 Pa of each co-reactant for 10 s. optB88-vdW is close kin to rev-vdW-DF2, and RPBE has no dispersion, which can give a molecule a false barrier to landing. The model has only the film's own surface and buries free carbon only where a quantity says so, so it can miss the decomposition that ends a real window. It assumes that by-products never return, so that an uphill cycle can run, that a dose of Si or B limits itself, and that just one layer of a compound film can react in a cycle, and mixes freely. It also assumes that H and a co-reactant's own species don't crowd the precursor's, though in DFT's layers they do. Many windows rest on that, so a note gives rev-vdW-DF2's value with shared crowding where it differs. Each cycle has its own list of steps, whose choice can change a carbon-bearing precursor's growth hundreds of times, and decide whether there is any. A full layer can jam, since a step's products need their whole size in it, which can give a false lack of growth. Growth can be very sensitive to those sizes: making one residue 7% smaller cut one cycle's a hundredfold, and giving fragments that differ only in H their own sizes, in place of one, moved some onsets by over 200 K, in several functionals alike. Growth counts as the film's where it's near its composition, the precursor doesn't go on depositing with its residues, and no one foreign solid stays favoured, with over one atom a nm² of its foreign elements on the face, through all the doses (in unlimited growth, the precursor's) of the last cycle, or of most of the last ones where they swing. One usually is after some dose, so a real film may be impure. Growth doesn't count as self-limited where a longer dose of the precursor, or of a co-reactant with Al or Zn, was found to raise the deposit steeply, to several layers. All four functionals put every checked deposition from a halide, a carbonyl or RuO4 too far uphill, by about half of its enthalpy's mean size, so a lack of growth, or etching, may be false even where they agree. This model missed our pass mark against published processes (70% of each outcome right, and temperatures within 50 K, better than guessing their median and 75% in order). So did an earlier version, whose cases guided its changes. It ran at its own doses, on flat faces, and is fitted to no case, but wasn't built blind to any. Growth counted, self-limited or not, at any temperature that the paper tried, unless one foreign solid stayed favoured. The figures are rev-vdW-DF2's. Its new cases are too few for a pass. Of 6 processes that grew the metal, it grew it in 3, but all of those are just old cases with one more dose. In 6 that grew an oxide or a nitride, it grew no metal, but nothing else either. For 7 precursors, its temperatures of decomposition were a mean 219 K from the published ones (42% of the absolute temperature; +162 K with its sign), or 120 K (23%; +40 K) if their carbon can become graphite, against 85 K for guessing their median. Many of the published ones are only upper bounds, and one is disputed. On the old cases, which are no test of the changes, it grew the metal in 19 of the 24 that did (RPBE in 4, and rev-vdW-DF2 in 2 if every adsorbate crowds every other), and wrongly in 3 of the 11 that didn't. It was off by 78 K (16%; +58 K) in 18 lowest reported temperatures of growth, against 47 K for guessing, and by 267 K (50%; +255 K) in 8 of decomposition, or 126 K (24%; +37 K) with graphite, against 86 K. Temperatures outside 50 to 650 °C count as those ends, and without graphite 9 of the 15 precursors didn't decompose below 650 °C. Most of the processes that grew the metal burn the ligands of Ru, Rh or Ir, and none confirms the model's growth from a chloride, or of a silicide or an aluminide. The model also missed our pass mark on published processes for Co, Cu, Ni, Pt, W and four nitrides, with no silicide or aluminide among them. They were listed beforehand, but the model was then changed after runs on closely related cycles, and a few weren't calculated. In rev-vdW-DF2 it grew the metal in 13 of 15 that did (7 if every adsorbate crowds every other, and 4 in RPBE), though two of those were only a Cu precursor's own decomposition. The count stayed at 13 until more of nitrogen's steps were added, which made it 14, but that came after these results had been seen, so the gain is no test. It grew the metal in just 2 of 12 more that had been set aside as poorer tests. It grew a conducting nitride in 2 of 10 that did, and only from 450 °C. Of 28 that gave an oxide, another nitride or nothing, it wrongly grew the conductor in 11 (4 with that crowding), and nothing in 14. With O₂ or O₃ as the only co-reactant, all 12 processes of Co, Cu, Ni and W really gave oxides, but it gave the metal in 7. It was off by a mean 122 K (23% of the absolute temperature; +89 K with its sign) in 11 lowest reported temperatures of growth, most of all on the nitrides, against 79 K for guessing their median. In 11 temperatures of decomposition, many only bounds and none on Cu or Ni, it was off by 264 K (51%; +264 K), or 135 K (26%; +84 K) with graphite, against 66 K. Those figures count as 650 °C the 2 that didn't grow below that, and the 7 that didn't decompose (1 with graphite)."], "members": [{"member": "C49-TiSi₂(021)", "note": "With shared crowding, 75 K. Near or below the simulated amounts of Cl*, DFT's layers rebuild the face or react, so their saturation is unsure, and a real face may go on reacting.", "r²SCAN+rVV10": 0.0, "RPBE": 0.0}, {"member": "C54-TiSi₂(111)", "note": "With shared crowding, 0 K. Near or below the simulated amounts of Si*, DFT's layers rebuild the face or react, so their saturation is unsure, and a real face may go on reacting.", "RPBE": 0.0}, {"member": "C54-TiSi₂(131)", "note": "Whether the film grows up to 400 °C in rev-vdW-DF2 is reversed if a metal atom can join or leave the film with one halogen, as at a kink. Near or below the simulated amounts of Si*, DFT's layers rebuild the face or react, so their saturation is unsure, and a real face may go on reacting.", "rev-vdW-DF2": 0.0, "r²SCAN+rVV10": 0.0, "optB88-vdW": 0.0}, {"member": "TiSi(210)", "rev-vdW-DF2": 0.0, "r²SCAN+rVV10": 0.0, "optB88-vdW": 0.0, "RPBE": 0.0}, {"member": "Ti₅Si₃(0001)", "note": "TiCl3 leaves as fast as its vapour pressure in the model allows at 200 to 225 °C in r²SCAN+rVV10. That rate is an upper bound, and the pressure can be several powers of ten off, so any etching, onset or end of growth there is unsure. Up to 400 °C the film is etched as TiCl3 in only some functionals (325 to 400 °C in RPBE), so that may be their error.", "rev-vdW-DF2": 0.0, "r²SCAN+rVV10": 0.0, "optB88-vdW": 0.0, "RPBE": 0.0}]}]}